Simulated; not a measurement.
{"subject": "a clean grain boundary", "material": "RuAl (CsCl type)", "boundary": "Σ29 (520)[001] symmetric tilt boundary", "method": "Plane-wave PAW DFT in our DFT code, at 0 K, without vibrations or spin–orbit coupling. The cell is a periodic bicrystal of 196 atoms, with two equivalent boundaries about 14 Å apart. r²SCAN relaxed its atoms (to 0.01 eV/Å, from a shaken start in place of the program's test for saddles) and its third vector, with the other two held at r²SCAN's bulk lattice. The boundary's energy is the bicrystal's excess over the perfect crystal, on the same k-points in the plane. The work of separation is the energy to part one boundary into two faces in the same repeat, so it has no plastic work and no larger reconstruction. The faces are as the cut leaves them, and may keep part of the boundary. r²SCAN relaxed the faces on a coarser mesh, and their energy is on the bicrystal's. The values in PBEsol and RPBE are single points on r²SCAN's structures, scaled evenly to each method's own bulk volume. The bicrystal's mesh has 40 k-points, a Gaussian smearing of 0.15 eV is extrapolated to none, and the smooth cutoff's middle is 450 eV in r²SCAN, 450 eV in PBEsol and 450 eV in RPBE. The search for lower electronic states was on for these energies.", "search": "Potentials only proposed the structures. 3,392 trials, many with annealing, varied the grains' slide and the boundary's number of atoms, in repeats of up to 2 coincidence cells, at the crystal's own composition. Most ran on the learned potential NEP89, and the learned potential PET-MAD ranked the best. The first two searches, which were independent, ended on the same energy. r²SCAN relaxed 7 candidates, and this is the lowest that ended soundly, or the simplest within 0.003 J/m² plus 0.7% of it. The cut is the weakest that the potential found among 135 flat and wavy ones, with the two weakest compared in r²SCAN.", "lab_check": "Our energies of conducting compounds' boundaries have no lab check, as we found no usable measurement.", "our_tests": "These are of samples from all our crystals. Of 62 boundaries searched again, about three times as long and from other seeds, 4 fell by 3 to 5% in energy and no other by over 1%. In 30, grains 1.7 times as thick changed the energy by 1.3% on average (at most 6.5%), and the excess volume by 0.03 Å (10% of its mean). Relaxing 13 again, with no symmetry and the program's own tolerances and test for saddles, left 12 within 0.5%, while one grain of the other transformed. On six, VASP's r²SCAN was within 3% of our DFT code's in the work of separation, and in the energy within 4%, or 0.003 J/m² for a twin of 0.02.", "doubts": ["Its work of separation is an upper bound, as a larger repeat or a further search may find a weaker cut.", "Some of these results are doubtful; see the notes after them."], "geometry": {"relation": "The upper grain is the lower one turned by 180° about the boundary's normal.", "disorientation_deg": 43.6, "lower_grain's_directions": {"x": "[001]", "y": "[2-50]"}, "r²SCAN_lattice_constants_A": [2.983, 2.983, 2.983], "in_series": ["symmetric tilt about [001], at 43.6° (the tilt angle, which is 0° on (100))"]}, "boundary_energy_J_m2": {"r²SCAN": 1.418, "PBEsol": 1.464, "RPBE": 1.294}, "work_of_separation_J_m2": {"r²SCAN": 3.71, "PBEsol": 3.95, "RPBE": 3.17}, "agreement": "The methods agree on the sign of the boundary's energy, and span 12% of r²SCAN's value. The methods agree on the sign of the work of separation, and span 21% of r²SCAN's value.", "r²SCAN_form": {"about": "A bond joins unlike atoms within 3.23 Å, so any between like atoms go uncounted. An atom is disturbed if its nearest shells, of twelve or more atoms, lie, as a root mean square, over a tenth of the shortest bond from their places in either grain. A hole's radius is the distance from its middle to the nearest nucleus. Counts are for one boundary.", "excess_volume_A3_per_A2": 0.29, "repeat_in_coincidence_cells": 2, "repeat's_area_A2": 95.8, "the_boundary's_plane_is": "no mirror or glide plane", "disturbed_atoms_per_nm2": 44.9, "net_bonds_missing_per_nm2": 20.9, "bonds_cut_in_separation_per_nm2": 29.2, "shortest_distances_A": {"bicrystal": {"Al–Al": 2.6, "Al–Ru": 2.35, "Ru–Ru": 2.57}, "bulk": {"Al–Al": 2.98, "Al–Ru": 2.58, "Ru–Ru": 2.98}}, "roomiest_hole's_radius_A": {"bicrystal": 2.15, "bulk": 1.67}}, "r²SCAN_sites": {"about": "The 12 most disturbed of the boundary's unlike sites, and then the bulk's.", "columns": ["element", "height_over_the_boundary_A", "in_each_repeat", "bonds", "shortest_bond_A", "mean_bond_A", "voronoi_volume_A3", "moment_muB"], "rows": [["Ru", -0.46, 1, 6, 2.41, 2.83, 15.1, 0.49], ["Ru", -0.36, 1, 4, 2.35, 2.77, 14.7, 0.0], ["Ru", -0.35, 1, 4, 2.35, 2.76, 14.7, 0.0], ["Al", -1.52, 1, 7, 2.48, 2.55, 13.7, 0.0], ["Al", -1.5, 1, 8, 2.5, 2.56, 13.4, 0.0], ["Al", 1.93, 1, 6, 2.5, 2.51, 14.4, 0.0], ["Al", 1.93, 1, 6, 2.5, 2.51, 14.4, 0.0], ["Al", 0.77, 1, 7, 2.45, 2.59, 14.1, 0.0], ["Al", 0.64, 1, 7, 2.48, 2.61, 14.4, 0.0], ["Al", 0.65, 1, 7, 2.47, 2.61, 14.3, 0.0], ["Al", -0.29, 1, 8, 2.48, 2.76, 15.0, 0.0], ["Ru", -1.34, 2, 9, 2.61, 2.72, 14.9, 0.04], ["Ru", "bulk", null, 8, 2.58, 2.58, 13.3, 0.0], ["Al", "bulk", null, 8, 2.58, 2.58, 13.3, 0.0]]}, "r²SCAN_other_forms": [{"repeat_in_coincidence_cells": 2, "boundary_energy_J_m2": 1.41, "excess_volume_A3_per_A2": 0.24}, {"repeat_in_coincidence_cells": 2, "boundary_energy_J_m2": 1.428, "excess_volume_A3_per_A2": 0.35}], "r²SCAN_structure": {"about": "The relaxed bicrystal, in Cartesian Å. One boundary lies at z = 13.86, and the other at about 0.", "cell": [[5.966, 0.0, 0.0], [2.983, 16.064, 0.0], [0.0, 0.0, 27.726]], "atoms": ["Ru 7.46 12.50 0.10", "Ru 4.48 12.50 0.10", "Ru 1.48 4.86 0.49", "Ru 4.48 4.86 0.49", "Al 2.98 10.45 0.64", "Al 5.97 10.45 0.65", "Al 2.98 0.29 0.77", "Al 5.97 0.26 0.83", "Ru 4.46 2.09 1.55", "Ru 1.51 2.09 1.55", "Al 2.98 6.61 1.69", "Al 5.97 6.63 1.71", "Al 2.98 13.34 1.93", "Al 5.97 13.33 1.93", "Ru 4.47 8.76 2.01", "Ru 7.46 8.76 2.01", "Al 2.98 3.95 2.48", "Al 5.97 3.95 2.48", "Ru 4.48 15.26 2.57", "Ru 7.45 15.26 2.57", "Al 2.98 10.48 3.26", "Al 5.97 10.47 3.26", "Ru 1.49 5.82 3.45", "Ru 4.47 5.82 3.45", "Al 2.98 1.13 3.49", "Al 5.97 1.12 3.51", "Ru 7.46 12.46 3.75", "Ru 4.47 12.46 3.75", "Al 2.98 7.82 4.14", "Al 5.97 7.82 4.15", "Ru 4.48 3.04 4.38", "Ru 1.49 3.04 4.38", "Al 2.98 14.41 4.58", "Al 5.97 14.40 4.59", "Ru 4.47 9.67 5.04", "Ru 7.46 9.67 5.04", "Al 2.98 4.93 5.33", "Al 5.97 4.93 5.33", "Ru 1.49 0.27 5.41", "Ru 4.47 0.27 5.41", "Al 5.97 11.66 5.77", "Al 2.98 11.66 5.77", "Ru 1.49 6.91 6.09", "Ru 4.47 6.91 6.09", "Al 2.98 2.18 6.33", "Al 5.97 2.17 6.34", "Ru 7.46 13.58 6.57", "Ru 4.47 13.58 6.57", "Al 5.97 8.84 6.95", "Al 2.98 8.85 6.95", "Ru 4.47 4.10 7.22", "Ru 1.49 4.10 7.22", "Al 5.97 15.52 7.33", "Al 2.98 15.53 7.34", "Ru 4.48 10.82 7.72", "Ru 7.46 10.82 7.72", "Al 5.97 6.05 8.03", "Al 2.98 6.05 8.03", "Ru 1.49 1.33 8.29", "Ru 4.47 1.33 8.29", "Al 5.97 12.73 8.55", "Al 2.98 12.73 8.56", "Ru 1.49 8.01 8.85", "Ru 4.47 8.01 8.85", "Al 5.97 3.25 9.14", "Al 2.98 3.25 9.14", "Ru 7.45 14.71 9.29", "Ru 4.48 14.71 9.29", "Al 5.97 10.01 9.60", "Al 2.98 10.02 9.61", "Ru 4.47 5.17 9.98", "Ru 1.49 5.17 9.98", "Al 5.97 0.50 10.31", "Al 2.98 0.50 10.32", "Ru 4.48 11.92 10.61", "Ru 7.45 11.92 10.61", "Al 5.97 7.08 10.70", "Al 2.98 7.09 10.70", "Al 2.98 13.93 11.06", "Ru 1.49 2.40 11.09", "Ru 4.48 2.40 11.09", "Al 5.97 13.94 11.11", "Ru 7.45 9.01 11.52", "Ru 4.48 9.01 11.52", "Al 2.98 4.33 11.91", "Al 5.97 4.33 11.91", "Al 2.98 10.81 12.34", "Al 5.97 10.84 12.36", "Ru 7.48 15.57 12.52", "Ru 4.45 15.57 12.52", "Ru 4.47 6.38 12.69", "Ru 1.49 6.38 12.69", "Al 2.98 1.69 12.93", "Al 5.97 1.71 12.94", "Ru 5.97 13.19 13.40", "Ru 5.97 8.31 13.50", "Ru 2.98 8.32 13.51", "Al 2.98 13.26 13.57", "Ru 1.49 3.57 13.97", "Ru 4.47 3.57 13.97", "Ru 7.47 11.21 14.35", "Ru 4.47 11.21 14.35", "Al 5.97 5.61 14.51", "Al 2.98 5.62 14.51", "Al 5.97 15.77 14.63", "Al 2.98 15.81 14.69", "Ru 4.49 13.97 15.41", "Ru 7.44 13.97 15.41", "Al 5.97 9.46 15.55", "Al 2.98 9.43 15.58", "Al 5.97 2.73 15.79", "Al 2.98 2.73 15.80", "Ru 4.48 7.30 15.87", "Ru 1.49 7.30 15.87", "Al 5.97 12.11 16.34", "Al 2.98 12.12 16.34", "Ru 4.47 0.81 16.44", "Ru 1.50 0.81 16.44", "Al 5.97 5.59 17.12", "Al 2.98 5.59 17.12", "Ru 7.46 10.24 17.31", "Ru 4.48 10.24 17.31", "Al 5.97 14.93 17.36", "Al 2.98 14.94 17.38", "Ru 1.49 3.61 17.62", "Ru 4.47 3.61 17.62", "Al 5.97 8.25 18.00", "Al 2.98 8.25 18.01", "Ru 4.47 13.02 18.25", "Ru 7.46 13.02 18.25", "Al 5.97 1.66 18.45", "Al 2.98 1.66 18.45", "Ru 4.47 6.39 18.90", "Ru 1.49 6.39 18.90", "Al 5.97 11.13 19.20", "Al 2.98 11.13 19.20", "Ru 7.46 15.79 19.27", "Ru 4.48 15.79 19.27", "Al 2.98 4.40 19.63", "Al 5.97 4.40 19.63", "Ru 7.45 9.16 19.96", "Ru 4.48 9.16 19.96", "Al 5.97 13.89 20.19", "Al 2.98 13.89 20.20", "Ru 1.49 2.49 20.43", "Ru 4.48 2.49 20.43", "Al 2.98 7.22 20.81", "Al 5.97 7.22 20.81", "Ru 4.48 11.97 21.08", "Ru 7.46 11.97 21.08", "Al 2.98 0.54 21.20", "Al 5.97 0.54 21.20", "Ru 4.47 5.24 21.58", "Ru 1.49 5.24 21.58", "Al 2.98 10.01 21.89", "Al 5.97 10.02 21.89", "Ru 7.46 14.73 22.16", "Ru 4.48 14.73 22.16", "Al 2.98 3.33 22.42", "Al 5.97 3.34 22.42", "Ru 7.45 8.05 22.71", "Ru 4.48 8.05 22.71", "Al 2.98 12.81 23.00", "Al 5.97 12.81 23.01", "Ru 1.50 1.35 23.16", "Ru 4.47 1.35 23.16", "Al 2.98 6.05 23.47", "Al 5.97 6.04 23.47", "Ru 4.48 10.89 23.84", "Ru 7.46 10.89 23.84", "Al 2.98 15.57 24.18", "Al 5.97 15.56 24.18", "Ru 4.47 4.15 24.48", "Ru 1.50 4.15 24.48", "Al 2.98 8.98 24.56", "Al 5.97 8.98 24.56", "Al 5.97 2.13 24.92", "Ru 7.46 13.66 24.95", "Ru 4.47 13.66 24.95", "Al 2.98 2.12 24.97", "Ru 1.50 7.06 25.39", "Ru 4.47 7.06 25.39", "Al 5.97 11.74 25.77", "Al 2.98 11.74 25.77", "Al 5.97 5.26 26.20", "Al 2.98 5.22 26.22", "Ru 1.47 0.49 26.38", "Ru 4.50 0.49 26.38", "Ru 4.48 9.68 26.55", "Ru 7.45 9.68 26.55", "Al 5.97 14.37 26.79", "Al 2.98 14.36 26.80", "Ru 2.98 2.87 27.26", "Ru 2.98 7.75 27.36", "Ru 5.97 7.75 27.37", "Al 5.97 2.80 27.43"]}, "notes_on_the_results": {"doubts": ["Few or none of the search's random starts led straight to this form, so a lower one may well exist.", "In r²SCAN the bicrystal is spin-polarised.", "In r²SCAN, PBEsol and RPBE the cleaved cell is spin-polarised."]}, "run_times": ["search for the boundary's low forms, on the learned potential NEP89 (in LAMMPS) and the learned potential PET-MAD, 4 runs: 1,020 to 1,395 s each on 16 vCPUs (AMD EPYC).", "r²SCAN relaxation of the bulk, in our DFT code (2 atoms): 21 s on 16 vCPUs (AMD EPYC).", "r²SCAN relaxation of one form of the boundary, with single points of it and of the perfect crystal, in our DFT code, 3 runs (180 to 196 atoms): 331 to 372 s each on 32 vCPUs (AMD EPYC).", "r²SCAN relaxation of one form of the boundary, with single points of it and of the perfect crystal, in our DFT code, 4 runs (96 atoms): 251 to 487 s each on 16 vCPUs (AMD EPYC, Intel Xeon).", "r²SCAN single points of the bicrystal and the perfect crystal, in our DFT code, 3 runs (180 to 196 atoms): 1,561 to 3,791 s each on 32 vCPUs (AMD EPYC, Intel Xeon).", "search for the weakest cut, on the learned potential PET-MAD (196 atoms): 271 s on 16 vCPUs (AMD EPYC).", "r²SCAN relaxation and single point of the cleaved cell, in our DFT code, 2 runs (196 atoms): 9,958 to 13,987 s each on 32 vCPUs (AMD EPYC).", "r²SCAN relaxation and single point of the cleaved cell, in our DFT code, in which at least one calculation stopped for want of memory (196 atoms): 11,958 s on 32 vCPUs (AMD EPYC).", "PBEsol relaxation of the bulk, in our DFT code (2 atoms): 11 s on 16 vCPUs (AMD EPYC).", "PBEsol single points of the bicrystal and the perfect crystal, in our DFT code (196 atoms): 409 s on 32 vCPUs (AMD EPYC).", "PBEsol single point of the cleaved cell, in our DFT code (196 atoms): 3,058 s on 32 vCPUs (Intel Xeon).", "RPBE relaxation of the bulk, in our DFT code (2 atoms): 16 s on 16 vCPUs (AMD EPYC).", "RPBE single points of the bicrystal and the perfect crystal, in our DFT code (196 atoms): 649 s on 32 vCPUs (Intel Xeon).", "RPBE single point of the cleaved cell, in our DFT code (196 atoms): 4,236 s on 32 vCPUs (Intel Xeon)."]}